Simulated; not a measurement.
{"formula": "Fr2Te2Se3", "space_group": "C2/m", "property": "orbital make-up of the electronic states", "method": {"name": "r²SCAN+rVV10, with Löwdin's projections of the states", "program": "our DFT code", "known_error": "In our tests on 61 crystals, our DFT code and VASP agreed within 0.05 eV on a centre and 1 point on a share nine times in ten, but another choice of orbitals often changes a share by 10 to 60% of itself, and typically moves a centre by 0.1 eV, or by 0.3 for an early metal's d and 0.7 for a metal's p."}, "notes": ["Our DFT code projects the states on free atoms' orbitals, made orthogonal by Löwdin's method, and our own script averages over energy, so counts and shares are approximate.", "A shell's centre is the mean energy of the middle 80% of its filled states, over all its element's atoms, and its marks are the means around their 10% and 90% points. Its count includes its share of the bonds, so a formally empty shell has one too.", "Energies are from the Fermi level, and states are counted down to −17 eV. A shell may have gaps between its marks, so its centre is a mean and needn't be a level. Weight in a distant band can pull a mark far out, and the centre too.", "Densities of states are of both spins, and are converged to about 5%, except beside narrow peaks and in dips. Those at the Fermi level are averaged over about 0.1 eV, so beside a steep edge they take in its tail.", "The empty d shell of Fr isn't projected on, though those of Ca, Sr and Ba are. So the other atoms' figures take in part of that weight, and can read up to about a fifth higher than they would beside one of those three.", "The rest of the states lies in shells that aren't named, such as most elements' outer s, or in no orbital, as between the atoms. Most metals' empty p shells aren't projected on, so their neighbours' counts and shares take in part of that weight.", "These states are calculated without spin–orbit coupling, which would split Se 4p and Te 5p.", "The remaining notes are on the crystal's structure and ground state.", "Nearly all the compounds of Fr from which the hull is built are copies of like elements' compounds, so a missing competing phase is likelier than usual."], "caution": "The crystal's structure or ground state is in some doubt; see the notes after the results.", "structure": {"cell": {"a": 13.769, "b": 5.459, "c": 7.334, "beta": 73.4}, "sites": [["Fr", "4i", 0.3962, 0, 0.7806], ["Te", "4i", 0.146, 0, 0.6472], ["Se", "2a", 0, 0, 0], ["Se", "4i", 0.3114, 0, 0.3129]], "relaxed_in": "r²SCAN+rVV10", "starting_structure": "a guess, made by putting other elements into another crystal's structure, with its cell estimated from like compounds, by learned potentials and a fit to DFT's volumes"}, "values": {"filled_shells": {"Te 5s": {"electrons_per_atom": 1.9, "centre_eV": -11.36, "lower_mark_eV": -14.2, "upper_mark_eV": -6.1}, "Te 5p": {"electrons_per_atom": 3.9, "centre_eV": -3.25, "lower_mark_eV": null, "upper_mark_eV": -0.7}, "Se 4p": {"electrons_per_atom": 4.6, "centre_eV": -2.56, "lower_mark_eV": -6.0, "upper_mark_eV": -0.9}}, "states_at_the_fermi_level_per_eV_per_atom": 0.072, "mean_states_per_eV_per_atom_in_ranges_from_the_fermi_level": {"−1.5 to 0 eV": 0.56, "−0.3 to 0 eV": 0.25, "0 to 0.3 eV": 0.21, "0 to 1.5 eV": 0.28}, "shares_at_the_fermi_level_percent": {"Te 5p": 49, "Se 4p": 43, "Te 5s": 2, "the rest": 6}, "states_at_the_fermi_level_per_eV_per_atom_of_its_element": {"Te 5s": 0.004, "Te 5p": 0.12, "Se 4p": 0.071}}, "ground_state": {"method": "r²SCAN+rVV10", "program": "our DFT code", "energy_above_hull_meV_per_atom": 45, "magnetic_order": "none"}, "notes_on_the_results": {"notes": ["Part of Te 5p lies far down, among the s bands, which pull its lower mark down to −7.6 eV, so that isn't given as a value.", "Within 1.5 eV of the Fermi level the density of states, per eV and atom and averaged over about 0.1 eV, is highest (1.09) at the lower end of that range. Within 1.5 eV of the Fermi level it is lowest (0.072) at the Fermi level.", "The remaining notes are on the crystal's structure and ground state.", "The crystal's relaxation moved far from the starting structure.", "The ground state's bands, in r²SCAN+rVV10, touch or overlap only slightly, and that functional can close a real gap."]}, "run_times": {"this_property": ["Our DFT code, r²SCAN+rVV10 single point with density of states (7 atoms, 245 k-points, 1,690-point k-mesh for the density of states): 80 s on 16 vCPUs (Intel Xeon)."]}}